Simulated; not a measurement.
{"formula": "Y5Ni19", "space_group": "R-3m", "property": "plasma frequency and Fermi velocity", "method": {"name": "r²SCAN", "program": "The DFT code and BoltzTraP2 26.3.1", "known_error": "In our tests on 28 metals, its plasma frequencies missed the measured ones by 13% in the median and were mostly too high, most of all in the magnets Fe and FeSn, at 1.7 and 2.6 times the measured."}, "notes": ["BoltzTraP2 interpolated the bands from 515 irreducible k-points. The sums over the Fermi surface are at 300 K, without spin–orbit coupling. The plasma frequency is Drude's, unscreened. All electrons are taken to have one mean free path λ, which isn't calculated. Correlations that make electrons heavier are left out.", "These are the figures of the magnetic order that is given, and can change much with that order."], "caution": "The crystal's structure or ground state is in some doubt; see the notes after the results.", "values": {"plasma_frequency_eV": 2.89, "rms_fermi_velocity_1e5_m_per_s": 2.53, "resistivity_times_mean_free_path_1e-16_ohm_m2": 16.3, "lowest_plasma_frequency_eV": 2.35, "highest_plasma_frequency_eV": 3.13, "resistivity_times_mean_free_path_along_best_axis_1e-16_ohm_m2": 14.4, "resistivity_times_mean_free_path_along_worst_axis_1e-16_ohm_m2": 22.3, "spin_polarisation_of_current_percent": 12}, "structure": {"cell": {"a": 4.884, "c": 47.657}, "sites": [["Y", "3a", 0, 0, 0], ["Y", "6c", 0, 0, 0.0783], ["Y", "6c", 0, 0, 0.1516], ["Ni", "3b", 0, 0, 0.5], ["Ni", "6c", 0, 0, 0.2508], ["Ni", "6c", 0, 0, 0.3333], ["Ni", "6c", 0, 0, 0.4157], ["Ni", "18h", 0.1663, 0.8337, 0.2101], ["Ni", "18h", 0.1666, 0.8334, 0.2924]], "relaxed_in": "r²SCAN", "starting_structure": "a guess, made by putting other elements into another crystal's structure, and relaxing or resizing it with learned potentials"}, "ground_state": {"method": "r²SCAN", "program": "dft", "energy_above_hull_meV_per_atom": 0, "magnetic_order": "ferromagnetic", "kind_of_order_is_decided_in_this_method": false}, "notes_on_the_results": {"notes": ["The plasma frequency is 3.13 eV in the ab plane and 2.35 along c, with a root mean square of 2.89.", "The resistivity times λ is 14.4 × 10⁻¹⁶ Ω m² in the ab plane and 22.3 along c, with a harmonic mean of 16.3.", "The mean plasma frequency is 2.17 eV for the majority spin and 1.92 eV for the minority spin, which add in squares. In these sums the two spins have 0.23 and 0.46 states per eV and atom, with root-mean-square velocities of 3.29 and 2.05 × 10⁵ m/s. With one relaxation time, the current's spin polarisation is 12%, in favour of the majority spin.", "The remaining notes are on the crystal's structure and ground state.", "The magnetic order is undecided, since the lowest states are too close to rank with confidence. DFT often gives a metal weak moments that the real one lacks, so this one's may not be real."]}, "run_times": {"this_property": ["r²SCAN single point with band energies, 12 runs (24 atoms, 338 k-points, spin-polarised): from 81 s (bands at 30 k-points) to 3.4 min (bands at 160 k-points) on 16 vCPUs, summing to 29 min.", "BoltzTraP2, band interpolation and Boltzmann transport, 4 runs (24 atoms): from 5 s (32 bands, 30 irreducible k-points) to 13 s (34 bands, 515 irreducible k-points) on 4 vCPUs (AMD EPYC), summing to 34 s.", "Together these used 7.8 vCPU-hours."]}}